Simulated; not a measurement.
{"formula": "La3MgPd8", "space_group": "R3m", "property": "Bader charges", "method": {"name": "r²SCAN, with Bader's analysis of the density", "program": "our DFT code", "known_error": "In our tests on over 100 crystals, our DFT code's and VASP's mean charges of an element differed by 0.01 e in the median, and by about 0.3 e at most, in perchlorates, where our DFT code's match a calculation with all the electrons."}, "notes": ["Sites are numbered by element in the order of the structure's list, and are given only where an element's atoms differ by 0.05 e or more.", "A Bader charge is not an oxidation state: in a salt it's usually smaller, and in an alloy it also counts how the atoms share the space.", "Our own script averages the atoms' charges, and gives any maximum of the density on a bond between two like atoms of a non-metal or metalloid to those atoms.", "Electrons between the atoms, as in an electride, count as an atom's unless the density has a maximum there."], "values": {"mean_charges_e": {"La": 1.43, "Mg": 1.39, "Pd": -0.71}, "charges_of_unlike_sites_e": {"Pd1": -0.77, "Pd2": -0.66, "Pd3": -0.71, "Pd4": -0.71}, "mean_basin_volumes_Å3": {"Mg": 8.4, "La": 21.0, "Pd": 20.1}}, "structure": {"cell": {"a": 5.47, "c": 26.887}, "sites": [["Mg", "3a", 0, 0, 0], ["La", "3a", 0, 0, 0.1238], ["La", "3a", 0, 0, 0.5098], ["La", "3a", 0, 0, 0.6383], ["Pd", "3a", 0, 0, 0.3207], ["Pd", "3a", 0, 0, 0.8202], ["Pd", "9b", 0.1659, 0.8341, 0.4028], ["Pd", "9b", 0.1661, 0.8339, 0.9044]], "relaxed_in": "r²SCAN", "starting_structure": "a guess, made by putting other elements into a known structure and scaling its cell"}, "ground_state": {"method": "r²SCAN", "program": "our DFT code", "energy_above_hull_meV_per_atom": 53, "magnetic_order": "none"}, "run_times": {"this_property": ["Our DFT code, r²SCAN single point with Bader charges (12 atoms, 500 k-points): 1.8 min on 4 vCPUs (Intel Xeon)."]}}